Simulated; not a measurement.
{"formula": "BaCm2F8", "space_group": "C2/m", "property": "orbital make-up of the electronic states", "method": {"name": "r²SCAN, with Löwdin's projections of the states", "program": "our DFT code", "known_error": "In our tests on 61 crystals, our DFT code and VASP agreed within 0.05 eV on a centre and 1 point on a share nine times in ten, but another choice of orbitals often changes a share by 10 to 60% of itself, and typically moves a centre by 0.1 eV, or by 0.3 for an early metal's d and 0.7 for a metal's p."}, "notes": ["Our DFT code projects the states on free atoms' orbitals, made orthogonal by Löwdin's method, and our own script averages over energy, so counts and shares are approximate.", "A shell's centre is the mean energy of the middle 80% of its filled states, over all its element's atoms, and its marks are the means around their 10% and 90% points. Its count includes its share of the bonds, so a formally empty shell has one too.", "What a shell has below the lowest energy that is counted, as in the 2s bands of N, O and F, is left out, so its count can be short.", "Energies are from the valence-band top, and states are counted down to −12 eV, or −17 for Ba 5p. A shell may have gaps between its marks, so its centre is a mean and needn't be a level. Weight in a distant band can pull a mark far out, and the centre too.", "In reality the 5f states of Cm are much changed by spin–orbit coupling and by correlation, which are left out, so their figures are only a rough guide.", "The shares of the highest filled and the lowest empty state are means over any states that are degenerate with them. Those within 0.3 eV can differ, since a flatter band nearby can outweigh that state.", "The rest of the states lies in shells that aren't named, such as most elements' outer s, or in no orbital, as between the atoms. Most metals' empty p shells aren't projected on, so their neighbours' counts and shares take in part of that weight.", "The empty d shell of Ba is projected on for the shares, and not for the counts.", "The d shells of Ba and Cm are wide enough to take in part of the neighbours' states, so their weight in the filled states can be too high.", "These states are calculated without spin–orbit coupling, which would split Ba 5p.", "The remaining notes are on the crystal's structure and ground state.", "Nearly all the compounds of Cm from which the hull is built are copies of like elements' compounds, so a missing competing phase is likelier than usual.", "The gap of a halide in r²SCAN is typically 25 to 35% too narrow, by our tests.", "With spin–orbit coupling a gap in r²SCAN is usually too narrow, so it needn't be nearer the real one than the gap without.", "r²SCAN can choose the wrong magnetic order, or give one to a crystal that really has none."], "structure": {"cell": {"a": 7.21, "b": 10.801, "c": 4.376, "beta": 101.09}, "sites": [["Ba", "2a", 0, 0, 0], ["Cm", "4h", 0, 0.3233, 0.5], ["F", "4g", 0, 0.2501, 0], ["F", "4i", 0.3827, 0, 0.2088], ["F", "8j", 0.1864, 0.1367, 0.5639]], "relaxed_in": "r²SCAN", "starting_structure": "a guess, made by putting other elements into another crystal's structure, with its cell estimated from like compounds, by learned potentials and a fit to DFT's volumes"}, "values": {"filled_shells": {"Ba 5p": {"electrons_per_atom": 5.9, "centre_eV": -10.65, "lower_mark_eV": -10.7, "upper_mark_eV": -9.8}, "Cm 6d": {"electrons_per_atom": 0.9, "centre_eV": -4.24, "lower_mark_eV": -4.8, "upper_mark_eV": -3.1}, "Cm 5f": {"electrons_per_atom": 7.1, "centre_eV": -0.35, "lower_mark_eV": -1.7, "upper_mark_eV": -0.1}, "F 2p": {"electrons_per_atom": 5.6, "centre_eV": -3.47, "lower_mark_eV": -4.6, "upper_mark_eV": -2.6}}, "shares_within_0.3_eV_of_the_valence_band_top_percent": {"Cm 5f": 89, "F 2p": 10, "Cm 6d": 1, "the rest": 1}, "shares_within_0.3_eV_of_the_conduction_band_bottom_percent": {"Cm 5f": 97, "F 2p": 1, "Cm 6d": 1, "the rest": 1}, "shares_of_the_highest_filled_state_percent": {"Cm 5f": 83, "F 2p": 16, "Cm 6d": 1}, "shares_of_the_lowest_empty_state_percent": {"Cm 5f": 95, "Ba 5d": 2, "F 2p": 1, "Cm 6d": 1, "the rest": 1}}, "ground_state": {"method": "r²SCAN", "program": "our DFT code", "energy_above_hull_meV_per_atom": 20, "magnetic_order": "antiferromagnetic"}, "notes_on_the_results": {"notes": ["The highest energy at which Ba 5p holds most of the states is −10.53 eV, and the next band begins 5.45 eV above that."]}, "run_times": {"this_property": ["Our DFT code, r²SCAN single point with density of states, 2 runs (22 atoms, 75 k-points, 700-point k-mesh for the density of states, spin-polarised): 72 to 87 s each on 16 vCPUs (Intel Xeon).", "Of these, the runs added for the analysis of the shells (methods run: r²SCAN) used 19 vCPU-minutes.", "Of these, the runs added for the analysis of the band edges (methods run: r²SCAN) used 23 vCPU-minutes.", "A calculation may also rest on runs that weren't added for it."]}}